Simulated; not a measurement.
{"series": "Adsorption of the hydrides of group 16 on a free monolayer of MoS₂", "what_changes": "the element", "about": "These values are gathered from the members' own records, and the series may have further members that aren't given here. A pair of members is compared in the methods that have both. The methods disagree on it if two put it in opposite orders, each by more than any stated margin, and it's otherwise too close to tell if one is within that margin. Signs are counted likewise. A percentage is null where the mean size is within the margin. Agreement between methods doesn't show that they're right.", "quantities": [{"quantity": "adsorption energy, in eV", "methods_and_checks": ["Plane-wave PAW DFT, with one adsorbate in a periodic slab's cell. A learned potential proposed the poses, r²SCAN+rVV10 relaxed the best, and the other functionals took its lowest structure, which they relaxed again on metals and left as it was elsewhere, so another form may be lower in them. Each value is for the lowest structure found in which the adsorbate stays whole, counted from the clean slab and the free adsorbate, and is negative for binding. A member that reacted in every start, or in effect in its lowest structure, is missing. Reactions weren't searched for and no barrier was calculated, so a member with no remark on a lower product may be only metastable too. Members can also differ in their cell, as each one's coverage shows, and unlike surfaces in their slab's thickness and in how fully they're ended."], "members": [{"member": "H2O", "note": "0.7 per nm²; no bond to the surface; its class is unchecked against measurements", "r²SCAN+rVV10": -0.14, "rev-vdW-DF2": -0.13, "RPBE-D3": -0.14, "HSE06-D3": -0.16, "ωB97M-V": -0.14}, {"member": "H2S", "note": "0.7 per nm²; no bond to the surface; its class is unchecked against measurements", "r²SCAN+rVV10": -0.16, "rev-vdW-DF2": -0.17, "RPBE-D3": -0.18, "HSE06-D3": -0.25, "ωB97M-V": -0.19}, {"member": "H2Se", "note": "0.7 per nm²; no bond to the surface; its class is unchecked against measurements", "r²SCAN+rVV10": -0.19, "rev-vdW-DF2": -0.19, "RPBE-D3": -0.22, "HSE06-D3": -0.31, "ωB97M-V": -0.21}], "agreement": {"margin": 0.05, "all methods": {"on_each_member's_sign": {"agree": 3, "disagree": 0}, "on_each_pair's_order": {"agree": 0, "disagree": 0, "too_close_to_tell": 3}}, "rev-vdW-DF2 against r²SCAN+rVV10": {"on_each_member's_sign": {"agree": 3, "disagree": 0}, "on_each_pair's_order": {"agree": 0, "disagree": 0, "too_close_to_tell": 3}, "mean_difference": 0.0, "mean_absolute_difference_as_percent_of_the_mean_size": 4.1, "mean_absolute_difference_in_changes_between_members_as_percent_of_their_mean_size": null}, "RPBE-D3 against r²SCAN+rVV10": {"on_each_member's_sign": {"agree": 3, "disagree": 0}, "on_each_pair's_order": {"agree": 0, "disagree": 0, "too_close_to_tell": 3}, "mean_difference": -0.0167, "mean_absolute_difference_as_percent_of_the_mean_size": 10.2, "mean_absolute_difference_in_changes_between_members_as_percent_of_their_mean_size": null}, "HSE06-D3 against r²SCAN+rVV10": {"on_each_member's_sign": {"agree": 3, "disagree": 0}, "on_each_pair's_order": {"agree": 0, "disagree": 0, "too_close_to_tell": 3}, "mean_difference": -0.0767, "mean_absolute_difference_as_percent_of_the_mean_size": 46.9, "mean_absolute_difference_in_changes_between_members_as_percent_of_their_mean_size": null}, "ωB97M-V against r²SCAN+rVV10": {"on_each_member's_sign": {"agree": 3, "disagree": 0}, "on_each_pair's_order": {"agree": 0, "disagree": 0, "too_close_to_tell": 3}, "mean_difference": -0.0167, "mean_absolute_difference_as_percent_of_the_mean_size": 10.2, "mean_absolute_difference_in_changes_between_members_as_percent_of_their_mean_size": null}}}]}